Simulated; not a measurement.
{"film": "amorphous In–Si oxide (In:Si = 5:1)", "defect": "an oxygen vacancy", "series": "Oxygen vacancies in amorphous In–Si oxide (In:Si = 5:1), from site to site", "method": "Plane-wave PAW DFT in our DFT code, at the one k-point (¼, ¼, ¼) and at the film's own fixed lattice. r²SCAN found the structures, with the middle of a smooth cutoff at 330 eV in the searches and then at 540 eV. HSE06, DD-PBE0 and HISS are single points at those structures, at 510 eV. DD-PBE0 has 1/ε∞ = 0.274 of exact exchange, by the film's calculated ε∞, and HISS is a double range-separated hybrid. An even number of electrons was relaxed without spin, and then tested for a lower magnetic state in r²SCAN, but in the hybrids only at saddles with a narrow gap. \"HSE06, relaxed\" is no single point, but has each structure converged again in HSE06. At each charge DFT relaxed starting structures about the site, and for a full shell that stayed there a learned potential proposed more. The lowest form at the site was taken, which needn't be the lowest in the cell. Where hops were searched, it then settled, step by step, into any lower minimum that it reaches with its electrons kept, either over less than 0.2 eV or, if that minimum is no hop away, by a way no higher than its lowest hop. Values are for the settled form unless they say otherwise. A vacancy lies at that O site of the perfect film which is left over when all O are matched to those by the least movement, so it can move while trapped electrons stay on some of the same metals. An ionised one often settles at another site, and its main level then includes that move. Annealing, which wasn't done, would let an ionised one find lower sites and the glass close up further about it, and so raise its levels. Where no other start held two electrons, some moved metals or an O by 1 to 3 Å to make room for them, and how fast such a form arises is unknown. A hop moves an O or H by over 1.5 Å to another site, or changes what an H is bonded to. It keeps any trapped electrons at every minimum and saddle on its way, and in r²SCAN has a barrier back of at least 0.15 eV. Its barrier is r²SCAN's highest saddle over the start, with no zero-point energy or correction for images. Where it has several, those within 0.1 eV of that one were tested too, and some lower ones, as where its prefactor is large. Its rate adds the waiting time over any of them that lengthens the wait by a quarter or more in some method. An untested one may still be the slowest. A rate is along that one way, and counts no time in any minimum but the start. A hop's end may fall further. A single hop may be undone, so these aren't the activation energies of diffusion. Climbing-image nudged elastic bands (NEBs) ran towards the likeliest neighbouring minima. A saddle was sought at each hump, and any that converged was relaxed down both sides, until saddles, or NEBs with no hump, joined the two ends, or a few rounds had run. The lowest hops found are given, with each sort of end in turn. Rates are from harmonic transition-state theory with quantum modes and no thermal expansion, times Skodje and Truhlar's tunnelling factor for a parabolic barrier. A prefactor is one saddle's rate divided by exp(−barrier/kT), so it includes the zero-point energy, which the barrier leaves out. Every method's rate has r²SCAN's prefactor, in which any other mode within 15 cm⁻¹ of zero counts as 15. The modes are the whole cell's, at the lower cutoff. Structures and charges are r²SCAN's. A metal counts as bonded to O and to H within 2.65 and 2.45 Å for In and 2.15 and 1.95 Å for Si. A bond to O is broken or made if it passes that by 0.15 Å on both sides. Coordinates are in Å from the O, the vacant site, the H or the middle of two H.", "film's_making": "The film is modelled by 6 cubic and periodic cells of 155 atoms, with no surface and no hydrogen of their own. They're fully oxidised (In at +3, Si at +4), so no cation dopes them, and they have no carriers. A learned potential cooled each from a melt, at 30 K/ps from 1,900 to 700 K, at no pressure. Its cations began mixed at random, and cells so small can't show whether they would separate. r²SCAN relaxed the cells to zero pressure, though a cube keeps a shear stress, mostly of 1 to 2 GPa, and aged them: it put a vacancy (neutral, and +2) or a proton at each O, or a hydride beside each metal atom, relaxed, undid that and relaxed again, and kept forms that were over 0.04 eV lower with no O–O or metal–metal bond. A wider search can still find lower ones. A sputtered or ALD film isn't made so, and its structure may differ.", "known_errors": "A random sample of defects was repeated, across some tens of amorphous oxides of In or Sn with various other cations. At the same structures, 55 r²SCAN barriers differed in VASP by 0.04 eV (root mean square; 5% of their mean). Against the RPA at the same structures, 227 barriers differed by 14% of their mean in r²SCAN, 8% in HSE06, 7% in DD-PBE0 and 18% in HISS (root mean squares). On average r²SCAN's were 7% lower, and HISS's 7% higher. The following tests are of the same methods in amorphous In–Ga–Zn oxides, and not in this film. At 34 sites r²SCAN's search was repeated with twice the effort and another seed. Of their 50 lowest barriers, 37 stayed within 0.05 eV. The rest moved by a median of 24%, and three several-fold, mostly as the defect began in another form. At the full cutoff and with opposite finite differences, 12 hops' r²SCAN prefactors moved by 0.08 of a decade (root mean square; 20%), but the harmonic approximation itself wasn't tested. Converged again in cells eight times as large, in r²SCAN at the lower cutoff, 61 barriers moved by 0.10 eV (root mean square; 12% of their mean), and most where the defect rearranges the film widely. Nine more had saddles whose filled level lay over r²SCAN's conduction edge or within 0.3 eV of it, and at least four of those ionised. Even with their electrons kept at the defect, the nine fell by 25% on average (17% in HSE06 at those structures), and two by over 75%. ", "lab_check": "Nothing that this method gives for defects in this film has been checked against measurements. Against six measured amorphous oxides with Sn or Mg, HSE06's gaps were on average 31% too narrow, and HISS's and DD-PBE0's 12 and 15% off (root mean squares). What follows is of the same method in oxides of In, Ga and Zn alone. We found no measured barrier or rate that is known to be this defect's, so these values are unchecked. Models of films' anneals and transistors' drift that were built on like calculations have missed their tests against measurements.", "cell": {"atoms": "In50 Si10 O95", "side_Å": 12.83, "film's_density_g/cm³": 6.14}, "site": "cell 3, site 143 (In4), an O that was chosen at random, apart from its cell's others", "charges": [{"charge": "+2", "start": {"vacant_O_site_in_the_perfect_film": {"its_metals_(and_how_many_O_each_has)": "In at 2.06 Å (5 O), In at 2.11 Å (5 O), In at 2.19 Å (6 O), In at 2.22 Å (5 O)", "Bader_charge_e": -1.27, "electron's_potential_energy_over_the_mean_at_O_eV": -0.5}}, "search": "12 relaxations at neighbouring places, 21 NEBs and 19 saddles", "hops": [{"hop": "the vacancy moves", "saddles_on_the_way": 1, "film's_change": {"furthest_move": "O by 2.17 Å", "move_over_0.5_Å": "6 O and 1 In", "bonds_broken": "5 In–O", "bonds_made": "7 In–O"}, "saddle": {"its_unstable_mode_moves_most": "O", "moving_O's_metals": "In at 2.05 Å (5 O), In at 2.07 Å (5 O), In at 2.44 Å (6 O), In at 2.64 Å (5 O)", "atoms_within_3.5_Å_of_the_moving_O_xyz": "O 0.00 0.00 0.00; In -1.56 0.88 -1.00; In 0.84 0.58 1.81; In 1.73 1.16 -1.27; O 0.12 0.38 -2.58; In -0.98 -2.41 0.46; O 2.65 0.10 0.45; O 0.79 -2.30 1.46; O -2.96 0.17 0.46; O -0.97 0.38 2.91; In 2.48 -2.04 0.04; O 1.30 -2.42 -1.87; O -2.55 -2.22 -0.80", "imaginary_wavenumber_cm⁻¹": 150}, "end": {"metals_about_the_emptied_site": "In2Si"}, "end_over_the_start_eV": {"r²SCAN": -0.9, "HSE06": -0.97, "DD-PBE0": -1.0, "HISS": -1.06, "HSE06, relaxed": -0.92}, "barrier_eV": {"r²SCAN": 0.31, "HSE06": 0.45, "DD-PBE0": 0.48, "HISS": 0.63, "HSE06, relaxed": 0.49}, "barrier's_range_across_methods": {"eV": 0.33, "percent_of_their_mean": 70}, "zero-point_change_eV": -0.06, "rates": {"100 °C": {"prefactor_THz": 37.0, "log10_of_the_rate_per_second": {"r²SCAN": 9.4, "HSE06": 7.5, "DD-PBE0": 7.1, "HISS": 5.0, "HSE06, relaxed": 7.0}, "range_in_decades": 4.4}, "250 °C": {"prefactor_THz": 30.0, "log10_of_the_rate_per_second": {"r²SCAN": 10.5, "HSE06": 9.1, "DD-PBE0": 8.9, "HISS": 7.4, "HSE06, relaxed": 8.8}, "range_in_decades": 3.2}, "400 °C": {"prefactor_THz": 28.0, "log10_of_the_rate_per_second": {"r²SCAN": 11.2, "HSE06": 10.1, "DD-PBE0": 9.9, "HISS": 8.7, "HSE06, relaxed": 9.8}, "range_in_decades": 2.5}}}, {"hop": "the vacancy moves", "saddles_on_the_way": 1, "film's_change": {"furthest_move": "O by 2.92 Å", "move_over_0.5_Å": "2 O and 1 In", "bonds_broken": "3 In–O", "bonds_made": "5 In–O"}, "saddle": {"its_unstable_mode_moves_most": "O", "moving_O's_metals": "In at 2.10 Å (5 O), In at 2.20 Å (6 O), In at 2.56 Å (6 O)", "atoms_within_3.5_Å_of_the_moving_O_xyz": "O 0.00 0.00 0.00; In 1.47 -1.43 0.44; In -0.74 -0.76 -1.93; In -1.69 -1.72 0.84; O -0.13 -2.48 -0.77; In 0.73 2.63 0.03; O -1.21 2.53 -0.51; O 2.63 0.31 1.12; O -2.47 0.13 1.62; O -2.66 -1.32 -0.95; O 0.57 2.28 2.09; In -1.04 1.30 2.84; O 1.16 -0.34 -3.11; In -2.99 1.77 0.27", "imaginary_wavenumber_cm⁻¹": 118}, "end": {"metals_about_the_emptied_site": "In4"}, "end_over_the_start_eV": {"r²SCAN": -0.41, "HSE06": -0.36, "DD-PBE0": -0.36, "HISS": -0.29, "HSE06, relaxed": -0.34}, "barrier_eV": {"r²SCAN": 0.62, "HSE06": 0.7, "DD-PBE0": 0.72, "HISS": 0.86, "HSE06, relaxed": 0.72}, "barrier's_range_across_methods": {"eV": 0.25, "percent_of_their_mean": 34}, "zero-point_change_eV": -0.03, "rates": {"100 °C": {"prefactor_THz": 7.3, "log10_of_the_rate_per_second": {"r²SCAN": 4.5, "HSE06": 3.5, "DD-PBE0": 3.2, "HISS": 1.2, "HSE06, relaxed": 3.2}, "range_in_decades": 3.3}, "250 °C": {"prefactor_THz": 6.6, "log10_of_the_rate_per_second": {"r²SCAN": 6.9, "HSE06": 6.1, "DD-PBE0": 5.9, "HISS": 4.5, "HSE06, relaxed": 5.9}, "range_in_decades": 2.4}, "400 °C": {"prefactor_THz": 6.3, "log10_of_the_rate_per_second": {"r²SCAN": 8.2, "HSE06": 7.6, "DD-PBE0": 7.4, "HISS": 6.3, "HSE06, relaxed": 7.4}, "range_in_decades": 1.8}}}, {"hop": "the vacancy moves", "saddles_on_the_way": 1, "film's_change": {"furthest_move": "O by 2.21 Å", "move_over_0.5_Å": "8 O and 3 In", "bonds_broken": "7 In–O", "bonds_made": "6 In–O"}, "saddle": {"its_unstable_mode_moves_most": "O", "moving_O's_metals": "In at 2.09 Å (4 O), In at 2.11 Å (5 O), In at 2.65 Å (5 O)", "atoms_within_3.5_Å_of_the_moving_O_xyz": "O 0.00 0.00 0.00; In 0.37 1.30 1.60; In -0.56 -2.00 -0.36; In -1.67 1.83 -0.93; In 2.57 -0.84 -0.80; O -1.43 -1.27 -2.18; O 1.09 -2.14 -1.83; O 2.02 0.66 -2.20; O 1.80 2.41 0.69; O -0.02 2.72 -1.73; O -1.09 0.90 2.91; O -2.15 -2.22 1.03; In 0.37 -0.58 -3.22; O 1.61 0.00 2.90; In 1.59 -2.03 2.33", "imaginary_wavenumber_cm⁻¹": 156}, "end": {"metals_about_the_emptied_site": "In4"}, "end_over_the_start_eV": {"r²SCAN": -0.21, "HSE06": -0.11, "DD-PBE0": -0.1, "HISS": -0.01, "HSE06, relaxed": -0.07}, "barrier_eV": {"r²SCAN": 0.85, "HSE06": 0.99, "DD-PBE0": 1.02, "HISS": 1.18, "HSE06, relaxed": 1.0}, "barrier's_range_across_methods": {"eV": 0.33, "percent_of_their_mean": 33}, "zero-point_change_eV": -0.06, "rates": {"100 °C": {"prefactor_THz": 38.0, "log10_of_the_rate_per_second": {"r²SCAN": 2.1, "HSE06": 0.2, "DD-PBE0": -0.3, "HISS": -2.4, "HSE06, relaxed": 0.0}, "range_in_decades": 4.5}, "250 °C": {"prefactor_THz": 29.0, "log10_of_the_rate_per_second": {"r²SCAN": 5.3, "HSE06": 3.9, "DD-PBE0": 3.6, "HISS": 2.1, "HSE06, relaxed": 3.8}, "range_in_decades": 3.2}, "400 °C": {"prefactor_THz": 26.0, "log10_of_the_rate_per_second": {"r²SCAN": 7.1, "HSE06": 6.0, "DD-PBE0": 5.8, "HISS": 4.6, "HSE06, relaxed": 5.9}, "range_in_decades": 2.5}}}]}, {"charge": "0", "start": {"vacant_O_site_in_the_perfect_film": {"its_metals_(and_how_many_O_each_has)": "In at 2.06 Å (5 O), In at 2.11 Å (5 O), In at 2.19 Å (6 O), In at 2.22 Å (5 O)", "Bader_charge_e": -1.27, "electron's_potential_energy_over_the_mean_at_O_eV": -0.5}, "trapped_electrons": {"of_the_highest_filled_level": "In with 4 O has 21% (and gains 0.66 e), In with 4 O has 10% (and gains 0.31 e)", "closest_of_those_metals": "In–In at 2.93 Å, against 3.28 in the perfect film"}}, "search": "13 relaxations at neighbouring places, 13 NEBs and 13 saddles", "ionising": "It can give electrons to the conduction band. In r²SCAN the lowest such way found has its top 0.70 eV over the start. That is only an upper bound, and has no rate, since the band lies well over its true edge at this k-point. That way is lower than any hop that was found at this charge, so in r²SCAN it would probably ionise first.", "hops": [{"hop": "the vacancy moves", "saddles_on_the_way": 1, "film's_change": {"furthest_move": "O by 2.84 Å", "move_over_0.5_Å": "1 O and 2 In", "bonds_broken": "4 In–O", "bonds_made": "2 In–O"}, "saddle": {"its_unstable_mode_moves_most": "O", "moving_O's_metals": "In at 2.00 Å (4 O), In at 2.02 Å (4 O), In at 2.42 Å (4 O)", "atoms_within_3.5_Å_of_the_moving_O_xyz": "O 0.00 0.00 0.00; In 1.50 1.32 -0.04; In -1.91 0.54 0.33; In 0.24 -1.40 -1.96; O 0.48 -1.88 1.76; O 2.55 0.28 -1.50; O -2.37 0.88 -1.67; In 0.66 -0.19 3.01; In -0.58 1.40 -2.83; O 1.09 2.73 -1.54; O 1.23 -2.98 -1.17", "imaginary_wavenumber_cm⁻¹": 168}, "end": {"trapped_electrons": {"of_the_highest_filled_level": "In with 3 O has 23% (and gains 0.75 e), In with 5 O has 8% (and gains 0.25 e)", "closest_of_those_metals": "In–In at 3.04 Å, against 3.52 in the perfect film"}, "metals_about_the_emptied_site": "In4"}, "end_over_the_start_eV": {"r²SCAN": 0.17, "HSE06": 0.09, "DD-PBE0": 0.07, "HISS": -0.03, "HSE06, relaxed": 0.13}, "barrier_eV": {"r²SCAN": 1.65, "HSE06": 1.7, "DD-PBE0": 1.77, "HISS": 1.92, "HSE06, relaxed": 1.73}, "barrier's_range_across_methods": {"eV": 0.27, "percent_of_their_mean": 15}, "zero-point_change_eV": -0.02, "rates": {"100 °C": {"prefactor_THz": 24.0, "log10_of_the_rate_per_second": {"HSE06": -9.6, "DD-PBE0": -10.5, "HISS": -12.5, "HSE06, relaxed": -10.0}, "range_in_decades": 2.9}, "250 °C": {"prefactor_THz": 26.0, "log10_of_the_rate_per_second": {"HSE06": -3.0, "DD-PBE0": -3.6, "HISS": -5.0, "HSE06, relaxed": -3.3}, "range_in_decades": 2.1}, "400 °C": {"prefactor_THz": 26.0, "log10_of_the_rate_per_second": {"HSE06": 0.7, "DD-PBE0": 0.2, "HISS": -0.9, "HSE06, relaxed": 0.5}, "range_in_decades": 1.6}}, "notes": ["At the saddle, in r²SCAN, the highest filled level lies over the conduction edge or within 0.3 eV of it, so in a larger cell the band may take its electrons."]}], "notes": ["The search went on past any minimum in which its electrons stayed on the same two metals, or in the same lone pair of a Sn, Sb or Ge, and counted that as its own site."]}], "note_on_the_runs": "A run of rough relaxations has up to four, with the time of all and the steps of the longest.", "run_times": ["rough r²SCAN relaxations of a search, in our DFT code, 7 runs (154 atoms): 99 to 1,182 s each on 4 vCPUs (AMD EPYC, Intel Xeon).", "rough r²SCAN bands, with their saddles and descents, in our DFT code, 34 runs (154 atoms): 146 to 1,958 s each on 4 vCPUs (AMD EPYC, Intel Xeon).", "r²SCAN saddle search and single point, in our DFT code, 5 runs (154 atoms): 203 to 325 s each on 8 vCPUs (AMD EPYC, Intel Xeon).", "single points in HSE06, DD-PBE0, HISS, with the search for lower states, in our DFT code, 7 runs (154 atoms): 593 to 1,592 s each on 16 vCPUs (AMD EPYC, Intel Xeon).", "HSE06 saddle search and single point, in our DFT code, 4 runs (154 atoms): 702 to 1,232 s each on 16 vCPUs (AMD EPYC).", "r²SCAN relaxation and single point, in our DFT code, 4 runs (154 atoms): 202 to 428 s each on 8 vCPUs (AMD EPYC, Intel Xeon).", "HSE06 relaxation and single point, in our DFT code, 4 runs (154 atoms): 393 to 548 s each on 16 vCPUs (AMD EPYC).", "the whole cell's rough r²SCAN force constants, by finite differences, in our DFT code, 2 runs (154 atoms): 3,453 to 4,144 s each on 16 vCPUs (AMD EPYC, Intel Xeon).", "the whole cell's rough r²SCAN force constants, by finite differences, in our DFT code, 4 runs (154 atoms): 135 to 141 s each on one H100.", "single points in HSE06, DD-PBE0, HISS, with the search for lower states, in our DFT code (154 atoms): 1,227 s on 32 vCPUs (AMD EPYC)."]}